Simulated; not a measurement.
{"formula": "Sc4NiB14", "space_group": "P4/mnc", "property": "plasma frequency and Fermi velocity", "method": {"name": "r²SCAN", "program": "The DFT code and BoltzTraP2 26.3.1", "known_error": "In our tests on 28 metals, its plasma frequencies missed the measured ones by 13% in the median and were mostly too high, most of all in the magnets Fe and FeSn, at 1.7 and 2.6 times the measured."}, "notes": ["BoltzTraP2 interpolated the bands from 2625 irreducible k-points. The sums over the Fermi surface are at 300 K, without spin–orbit coupling. The plasma frequency is Drude's, unscreened. All electrons are taken to have one mean free path λ, which isn't calculated. Correlations that make electrons heavier are left out."], "structure": {"cell": {"a": 7.027, "c": 7.169}, "sites": [["Sc", "8h", 0.195, 0.3347, 0], ["Ni", "2a", 0, 0, 0], ["B", "4e", 0, 0, 0.3881], ["B", "8g", 0.0871, 0.5871, 0.25], ["B", "16i", 0.0384, 0.8224, 0.2297]], "relaxed_in": "r²SCAN", "starting_structure": "a guess, made by putting other elements into another crystal's structure, and relaxing or resizing it with learned potentials"}, "values": {"plasma_frequency_eV": 2.29, "rms_fermi_velocity_1e5_m_per_s": 3.85, "resistivity_times_mean_free_path_1e-16_ohm_m2": 38.5, "lowest_plasma_frequency_eV": 2.12, "highest_plasma_frequency_eV": 2.59, "resistivity_times_mean_free_path_along_best_axis_1e-16_ohm_m2": 30.5, "resistivity_times_mean_free_path_along_worst_axis_1e-16_ohm_m2": 44.3}, "ground_state": {"method": "r²SCAN", "program": "dft", "energy_above_hull_meV_per_atom": 0, "magnetic_order": "none"}, "notes_on_the_results": {"notes": ["The plasma frequency is 2.12 eV in the ab plane and 2.59 along c, with a root mean square of 2.29. On their own k-mesh, these sums have 0.13 states per eV and atom at the Fermi level.", "The resistivity times λ is 44.3 × 10⁻¹⁶ Ω m² in the ab plane and 30.5 along c, with a harmonic mean of 38.5."]}, "run_times": {"this_property": ["r²SCAN single point with band energies, 13 runs (38 atoms, 128 k-points): from 13 s (bands at 30 k-points) to 1.7 min (bands at 990 k-points) on 16 vCPUs (AMD EPYC), summing to 9.8 min.", "BoltzTraP2, band interpolation and Boltzmann transport, 6 runs (38 atoms): from 2 s (6 bands, 30 irreducible k-points) to 69 s (7 bands, 2,625 irreducible k-points) on 4 vCPUs (AMD EPYC), summing to 92 s.", "Together these used 2.7 vCPU-hours."]}}